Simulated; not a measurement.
{"material": "Pm-3m RuAl(110) on Fdd2 Ag₂O₃(010)", "family": "metals on semiconductors and insulators", "design": {"substrate": "Ag2O3", "film": "RuAl", "fit": 1}, "method": "One abrupt interface between two stoichiometric slabs in vacuum, at 0 K, with the film strained to the substrate. Indices are on the axes of each space group's standard setting. Each crystal was relaxed beforehand in r²SCAN+rVV10 in VASP. The learned potential PET-MAD ranked its faces and endings, and with D3 chose the arrangement, and but for magnetic metals and some other magnets set the film's thinning and inner displacements and each slab's far face, which DFT holds as they are. r²SCAN+rVV10 in our DFT code (PAW, 480 eV, dipole correction) relaxed up to 6 Å on each side of the interface, and the same atoms of each slab alone, for up to three pairs of endings. The values are those of the pair with the highest work of separation less the cost of its two cuts, which is the potential's less what the bare slabs gain in DFT. Band edges are those of the unstrained bulk crystals in HSE06, plus any spin–orbit shift from r²SCAN in VASP, lined up by the atoms' potentials in each slab's middle, and followed to the interface along any field there.", "check_against_measurements": {"summary": "The barriers were compared with published measurements on 249 pairs, whatever face was measured and with a pair's two barriers related by its measured gap, and were 0.45 eV off for electrons and 0.53 for holes (root mean square), with the largest misses on wide gaps. Their differences between two substrates under one metal beat predicting none, though for electrons only narrowly without the gaps of over 5 eV, but those between two metals on one substrate didn't: they were 0.44 eV off against 0.38, though 70% of those measured at 0.2 eV or more had the right sign. The works were compared with those of 62 pairs, mostly from liquid drops on ceramics or glass and then raised by 28% (the median by which the solid metals' calculated surface energies exceed their liquids' measured surface tensions), and were 0.76 J/m² too high on average, most of all on nitrides, SiC and diamond, and their differences were worse than predicting none (1.04 against 0.54 J/m²). The dipole is unchecked. Where two metals' barriers were calculated to differ by 0.65 eV or more, the measured difference was typically a third of that, so a ranking of metals is the calculation's, and may not hold in real contacts. The 25 electron barriers that were calculated at 0.6 eV or less, with 1.5 eV or more for holes, were 0.5 eV too low on average. About a fifth of the library was added after this comparison: most of its magnets, ordered alloys and semimetals, every crystal of over 24 atoms, and those with Pr, Nd or a noble gas. Eleven electron barriers with those metals, seven of them Cr's, were then 0.77 eV off, or 0.43 without Cr on BN, which was 2.2 eV too low. Three more were stopped unfinished.", "properties": {"electron barrier": {"bar": "missed, with an error in a change of substrate of 0.63 eV, against a bar of 0.40 and 1.31 for predicting no change", "least_change_taken_as_resolved": "0.65 eV"}, "hole barrier": {"bar": "missed, with an error in a change of substrate of 0.80 eV, against a bar of 0.40 and 1.71 for predicting no change", "least_change_taken_as_resolved": "0.8 eV"}}, "failed": {"a barrier's change between two metals on one substrate": "an error of 0.44 eV, against a bar of 0.40 and 0.38 for predicting no change", "work of separation": "an error in a change of 1.04 J/m², against a bar of 0.45 and 0.54 for predicting no change"}}, "known_limit": "Against measurements of liquid metals on crystals with a gap, this method's works of separation did worse than predicting no change. They are those of ideal, clean faces, and can be many times the measured ones, above all on diamond, SiC and nitrides. Our DFT code often warns that a k-mesh, which is shifted off Γ, lacks the crystal's symmetry. For 107 bulk crystals with that warning, the HSE06 gaps were within 0.1 eV of VASP's. Its effect on the slabs is untested.", "warnings": ["Nothing tests how far the two crystals would react in time, or whether this interface could be grown. Other faces, endings or oxygen contents can give very different values."], "caution": "Some of these results are doubtful; see the notes after them.", "substrate": {"formula": "Ag2O3", "space_group": "Fdd2", "lattice_lengths_A": [10.478, 12.9, 3.621], "face": "(010)", "cells_in_the_ending": 1, "outer_planes_before_relaxing": "O, Ag at 0.5 Å, O at 1.1 Å, Ag at 1.7 Å", "on_the_relaxed_bare_face": "each element's outermost atom lies at a depth of 0.0 Å for O and 0.5 Å for Ag", "hse06_gap_eV": 1.7, "r2scan_rvv10_gap_without_spin_orbit_coupling_eV": 0.71, "spin_orbit_coupling_included": true, "bare_ionisation_energy_eV": 7.61, "bare_electron_affinity_eV": 5.91}, "film": {"formula": "RuAl", "space_group": "Pm-3m", "lattice_lengths_A": [2.979, 2.979, 2.979], "face": "(110)", "cells_in_the_ending": 1, "outer_planes_before_relaxing": "RuAl, RuAl at 2.1 Å", "on_the_relaxed_bare_face": "each element's outermost atom lies at a depth of 0.0 Å for Ru and 0.0 Å for Al", "note": "The lattice lengths are the unstrained crystal's, and the bare levels the strained film's.", "bare_work_function_eV": 4.82}, "fit": "6 cells of RuAl(110) on 4 of Ag₂O₃(010), with [1-12] along [001], in 75.9 Å² and 212 atoms; the film is strained by +1.5% and −0.8% in the plane and −0.1% along its normal", "values": {"electron_barrier_eV": 0.26, "hole_barrier_eV": 1.44, "work_of_separation_J_per_m2": 7.07, "shortest_distance_across_A": 1.71, "interface_dipole_eV": -1.34}, "standard_errors": {"electron_barrier_eV": 0.2, "hole_barrier_eV": 0.2, "interface_dipole_eV": 0.2}, "definitions": {"electron_barrier_eV": "The substrate's conduction edge less the Fermi level.", "hole_barrier_eV": "The Fermi level less the substrate's valence edge.", "work_of_separation_J_per_m2": "The energy to part the interface into two relaxed slabs, with the film still strained.", "shortest_distance_across_A": "The shortest distance between an atom of the substrate and one of the film.", "interface_dipole_eV": "How far joining raises the film's levels against the substrate's, from where a common vacuum level puts them.", "standard_errors": "Rough allowances for tied endings, a field in a slab, charge in r²SCAN's bands or a semimetal's gap on the k-mesh. They aren't statistical, and leave out the method's own error."}, "search": ["the learned potential PET-MAD, with D3's dispersion, relaxed 32 placings, and has a work of separation of 7.25 J/m² for this one", "Ag₂O₃ ends, before relaxing and in one cell of its face, in O, Ag at 0.5 Å, O at 1.1 Å, Ag at 1.7 Å", "RuAl ends, before relaxing and in one cell of its face, in RuAl, RuAl at 2.1 Å"], "other_endings": [], "bonding": "shortest distance across 1.71 Å (Al–O, the film's atom first); contacts within 1.17 times their covalent radii and 0.7 Å of both atoms' shortest: Al–O 19.8 per nm² at 1.71–1.95 Å, Ru–O 18.5 per nm² at 1.99–2.27 Å, Ru–Ag 1.3 per nm² at 2.85 Å", "structure": {"cell_A": [[-7.242, 0.0, 0.0], [0.0, -10.478, 0.0], [0.0, 0.0, 48.0]], "symbols": "O Ag O Ag O O Ag O Ag O O Ag O Ag O O Ag O Ag O O Ag O Ag O O Ag O Ag O O Ag O Ag O O Ag O Ag O O Ag O Ag O O Ag O Ag O O Ag O Ag O O Ag O Ag O O Ag O Ag O O Ag O Ag O O Ag O Ag O O Ag O Ag O O Ag O Ag O O Ag O Ag O O Ag O Ag O O Ag O Ag O O Ag O Ag O O Ag O Ag O O Ag O Ag O O Ag O Ag O O Ag O Ag O O Ag O Ag O O Ag O Ag O O Ag O Ag O Ru Al Ru Al Ru Al Ru Al Ru Al Ru Al Ru Al Ru Al Ru Al Ru Al Ru Al Ru Al Ru Al Ru Al Ru Al Ru Al Ru Al Ru Al Ru Al Ru Al Ru Al Ru Al Ru Al Ru Al Ru Al Ru Al Ru Al Ru Al Ru Al Ru Al Ru Al Ru Al Ru Al Ru Al Ru Al Ru Al", "substrate_atoms": 140, "positions_from_the_learned_potential_A": [[-2.82, -2.61, 7.18], [-4.2, -1.3, 7.65], [-3.83, -5.21, 7.93], [-2.63, -3.8, 8.74], [-4.86, -2.46, 9.33], [-2.23, -5.06, 10.34], [-5.43, -1.25, 10.82], [-3.07, -2.62, 11.45], [-5.45, -4.02, 12.03], [-5.84, -0.18, 12.49], [-4.94, -2.8, 13.59], [-6.33, -1.38, 14.05], [-2.15, -5.24, 14.65], [-4.52, -3.86, 15.25], [-3.13, -2.44, 15.71], [-4.03, -5.06, 16.81], [-3.62, -1.24, 17.27], [-4.87, -2.62, 17.88], [-3.62, -4.0, 18.48], [-4.03, -0.18, 18.94], [-3.13, -2.8, 20.04], [-4.52, -1.38, 20.5], [-3.96, -5.24, 21.1], [-2.71, -3.86, 21.7], [-4.94, -2.44, 22.16], [-2.22, -5.06, 23.26], [-5.43, -1.24, 23.73], [-3.15, -2.63, 24.34], [-5.45, -4.09, 24.98], [-5.8, -0.23, 25.46], [-5.26, -3.35, 26.86], [-7.15, -1.79, 26.52], [-2.61, -6.27, 29.16], [-3.82, -4.75, 27.77], [-0.78, -3.83, 29.23], [-6.44, -2.61, 7.18], [-0.58, -1.3, 7.65], [-0.21, -5.21, 7.93], [-6.26, -3.8, 8.74], [-1.24, -2.46, 9.33], [-5.85, -5.06, 10.34], [-1.81, -1.25, 10.82], [-6.69, -2.62, 11.45], [-1.83, -4.02, 12.03], [-2.22, -0.18, 12.49], [-1.32, -2.8, 13.59], [-2.71, -1.38, 14.05], [-5.77, -5.24, 14.65], [-0.9, -3.86, 15.25], [-6.75, -2.44, 15.71], [-0.41, -5.06, 16.81], [-7.24, -1.24, 17.27], [-1.25, -2.62, 17.88], [-7.24, -4.0, 18.48], [-0.41, -0.18, 18.94], [-6.75, -2.8, 20.04], [-0.9, -1.38, 20.5], [-0.34, -5.24, 21.1], [-6.33, -3.86, 21.7], [-1.32, -2.44, 22.16], [-5.84, -5.06, 23.26], [-1.84, -1.24, 23.74], [-6.7, -2.63, 24.46], [-1.92, -4.02, 24.99], [-2.33, -0.28, 25.49], [-2.04, -3.16, 26.87], [-3.94, -1.58, 26.42], [-5.07, -7.26, 29.32], [-6.88, -5.11, 27.61], [-5.64, -2.59, 29.58], [-1.01, -7.85, 7.18], [-2.39, -6.54, 7.65], [-2.02, -10.45, 7.93], [-0.82, -9.04, 8.74], [-3.05, -7.7, 9.33], [-0.42, -10.3, 10.34], [-3.62, -6.48, 10.82], [-1.26, -7.86, 11.45], [-3.64, -9.26, 12.03], [-4.03, -5.42, 12.49], [-3.13, -8.04, 13.59], [-4.52, -6.62, 14.05], [-0.34, 0.0, 14.65], [-2.71, -9.09, 15.25], [-1.32, -7.68, 15.71], [-2.22, -10.3, 16.81], [-1.81, -6.47, 17.27], [-3.06, -7.86, 17.88], [-1.81, -9.24, 18.48], [-2.22, -5.42, 18.94], [-1.32, -8.04, 20.04], [-2.71, -6.62, 20.5], [-2.15, 0.0, 21.1], [-0.9, -9.09, 21.7], [-3.13, -7.68, 22.16], [-0.41, -10.3, 23.26], [-3.63, -6.48, 23.72], [-1.23, -7.89, 24.43], [-3.6, -9.29, 24.94], [-4.11, -5.51, 25.49], [-3.4, -8.47, 26.74], [-5.41, -6.97, 26.41], [-0.64, -1.2, 28.6], [-1.49, -9.72, 27.38], [-0.44, -8.32, 29.2], [-4.63, -7.85, 7.18], [-6.01, -6.54, 7.65], [-5.64, -10.45, 7.93], [-4.45, -9.04, 8.74], [-6.67, -7.7, 9.33], [-4.04, -10.3, 10.34], [-0.0, -6.48, 10.82], [-4.88, -7.86, 11.45], [-0.02, -9.26, 12.03], [-0.41, -5.42, 12.49], [-6.75, -8.04, 13.59], [-0.9, -6.62, 14.05], [-3.96, 0.0, 14.65], [-6.33, -9.09, 15.25], [-4.94, -7.68, 15.71], [-5.84, -10.3, 16.81], [-5.43, -6.47, 17.27], [-6.68, -7.86, 17.88], [-5.43, -9.24, 18.48], [-5.84, -5.42, 18.94], [-4.94, -8.04, 20.04], [-6.33, -6.62, 20.5], [-5.77, 0.0, 21.1], [-4.52, -9.09, 21.7], [-6.75, -7.68, 22.16], [-4.03, -10.3, 23.26], [-0.03, -6.46, 23.76], [-4.87, -7.9, 24.34], [-7.15, -9.3, 24.93], [-0.59, -5.46, 25.53], [-6.77, -8.5, 26.73], [-1.94, -6.91, 26.48], [-3.19, -1.78, 29.26], [-5.21, -9.73, 27.83], [-2.87, -9.15, 29.41], [-5.59, -5.17, 40.82], [-5.59, -2.56, 40.79], [-4.38, -3.43, 38.72], [-6.8, -4.3, 38.76], [-5.59, -5.17, 36.66], [-5.59, -2.55, 36.64], [-4.38, -3.42, 34.57], [-6.78, -4.3, 34.5], [-5.55, -5.13, 32.29], [-5.57, -2.59, 32.48], [-3.94, -3.43, 30.46], [-6.44, -4.17, 30.09], [-5.59, -10.41, 40.82], [-5.59, -7.79, 40.79], [-4.38, -8.66, 38.72], [-6.8, -9.54, 38.76], [-5.59, -10.41, 36.66], [-5.59, -7.79, 36.64], [-4.4, -8.67, 34.56], [-6.8, -9.54, 34.52], [-5.63, -0.04, 32.31], [-5.59, -7.77, 32.51], [-4.58, -8.92, 30.42], [-6.99, -9.57, 30.28], [-0.76, -3.43, 40.82], [-0.76, -0.81, 40.79], [-6.8, -1.68, 38.72], [-1.97, -2.55, 38.76], [-0.76, -3.43, 36.66], [-0.76, -0.81, 36.64], [-6.79, -1.7, 34.57], [-1.97, -2.55, 34.53], [-0.78, -3.31, 32.24], [-0.81, -0.68, 32.66], [-0.09, -1.59, 30.54], [-1.78, -2.56, 28.45], [-0.76, -8.67, 40.82], [-0.76, -6.05, 40.79], [-6.8, -6.92, 38.72], [-1.97, -7.79, 38.76], [-0.76, -8.67, 36.66], [-0.76, -6.05, 36.64], [-6.77, -6.92, 34.58], [-1.97, -7.79, 34.56], [-0.81, -8.65, 32.4], [-0.7, -6.12, 32.62], [-6.68, -6.86, 30.42], [-1.93, -7.73, 30.01], [-3.17, -1.68, 40.82], [-3.17, -9.54, 40.79], [-1.97, -10.41, 38.72], [-4.38, -0.81, 38.76], [-3.18, -1.68, 36.66], [-3.18, -9.54, 36.64], [-2.0, -10.41, 34.6], [-4.4, -0.81, 34.51], [-3.18, -1.72, 32.33], [-3.22, -9.49, 32.56], [-2.21, -0.12, 30.62], [-4.77, -0.99, 29.83], [-3.17, -6.92, 40.82], [-3.17, -4.3, 40.79], [-1.97, -5.17, 38.72], [-4.38, -6.05, 38.76], [-3.18, -6.92, 36.66], [-3.18, -4.3, 36.64], [-1.95, -5.16, 34.58], [-4.38, -6.04, 34.52], [-3.13, -6.94, 32.39], [-3.18, -4.39, 32.59], [-1.65, -5.07, 30.7], [-4.12, -6.01, 30.22]], "relaxed_positions_A": [[-2.82, -2.61, 7.18], [-4.2, -1.3, 7.65], [-3.83, -5.21, 7.93], [-2.63, -3.8, 8.74], [-4.86, -2.46, 9.33], [-2.23, -5.06, 10.34], [-5.43, -1.25, 10.82], [-3.07, -2.62, 11.45], [-5.45, -4.02, 12.03], [-5.84, -0.18, 12.49], [-4.94, -2.8, 13.59], [-6.33, -1.38, 14.05], [-2.15, -5.24, 14.65], [-4.52, -3.86, 15.25], [-3.13, -2.44, 15.71], [-4.03, -5.06, 16.81], [-3.62, -1.24, 17.27], [-4.87, -2.62, 17.88], [-3.62, -4.0, 18.48], [-4.03, -0.18, 18.94], [-3.13, -2.8, 20.04], [-4.52, -1.38, 20.5], [-3.96, -5.24, 21.1], [-2.71, -3.86, 21.7], [-4.94, -2.44, 22.16], [-2.22, -5.06, 23.26], [-5.42, -1.25, 23.72], [-3.1, -2.61, 24.4], [-5.4, -4.08, 24.97], [-5.81, -0.2, 25.42], [-5.11, -3.39, 26.88], [-7.15, -1.54, 26.48], [-2.81, -6.52, 29.15], [-3.85, -4.92, 27.81], [-0.82, -3.76, 29.46], [-6.44, -2.61, 7.18], [-0.58, -1.3, 7.65], [-0.21, -5.21, 7.93], [-6.26, -3.8, 8.74], [-1.24, -2.46, 9.33], [-5.85, -5.06, 10.34], [-1.81, -1.25, 10.82], [-6.69, -2.62, 11.45], [-1.83, -4.02, 12.03], [-2.22, -0.18, 12.49], [-1.32, -2.8, 13.59], [-2.71, -1.38, 14.05], [-5.77, -5.24, 14.65], [-0.9, -3.86, 15.25], [-6.75, -2.44, 15.71], [-0.41, -5.06, 16.81], [-7.24, -1.24, 17.27], [-1.25, -2.62, 17.88], [-7.24, -4.0, 18.48], [-0.41, -0.18, 18.94], [-6.75, -2.8, 20.04], [-0.9, -1.38, 20.5], [-0.34, -5.24, 21.1], [-6.33, -3.86, 21.7], [-1.32, -2.44, 22.16], [-5.84, -5.06, 23.26], [-1.83, -1.22, 23.76], [-6.65, -2.65, 24.41], [-1.83, -4.01, 24.98], [-2.4, -0.26, 25.51], [-1.48, -3.03, 26.87], [-3.89, -1.64, 26.46], [-5.27, -7.55, 29.43], [-6.93, -5.03, 27.55], [-5.72, -2.72, 29.63], [-1.01, -7.85, 7.18], [-2.39, -6.54, 7.65], [-2.02, -10.45, 7.93], [-0.82, -9.04, 8.74], [-3.05, -7.7, 9.33], [-0.42, -10.3, 10.34], [-3.62, -6.48, 10.82], [-1.26, -7.86, 11.45], [-3.64, -9.26, 12.03], [-4.03, -5.42, 12.49], [-3.13, -8.04, 13.59], [-4.52, -6.62, 14.05], [-0.34, 0.0, 14.65], [-2.71, -9.09, 15.25], [-1.32, -7.68, 15.71], [-2.22, -10.3, 16.81], [-1.81, -6.47, 17.27], [-3.06, -7.86, 17.88], [-1.81, -9.24, 18.48], [-2.22, -5.42, 18.94], [-1.32, -8.04, 20.04], [-2.71, -6.62, 20.5], [-2.15, 0.0, 21.1], [-0.9, -9.09, 21.7], [-3.13, -7.68, 22.16], [-0.41, -10.3, 23.26], [-3.62, -6.48, 23.72], [-1.23, -7.87, 24.43], [-3.66, -9.27, 24.93], [-4.08, -5.52, 25.49], [-3.51, -8.47, 26.74], [-5.42, -6.96, 26.45], [-0.78, -0.95, 29.14], [-1.54, -9.65, 27.3], [-0.6, -8.55, 29.21], [-4.63, -7.85, 7.18], [-6.01, -6.54, 7.65], [-5.64, -10.45, 7.93], [-4.45, -9.04, 8.74], [-6.67, -7.7, 9.33], [-4.04, -10.3, 10.34], [-0.0, -6.48, 10.82], [-4.88, -7.86, 11.45], [-0.02, -9.26, 12.03], [-0.41, -5.42, 12.49], [-6.75, -8.04, 13.59], [-0.9, -6.62, 14.05], [-3.96, 0.0, 14.65], [-6.33, -9.09, 15.25], [-4.94, -7.68, 15.71], [-5.84, -10.3, 16.81], [-5.43, -6.47, 17.27], [-6.68, -7.86, 17.88], [-5.43, -9.24, 18.48], [-5.84, -5.42, 18.94], [-4.94, -8.04, 20.04], [-6.33, -6.62, 20.5], [-5.77, 0.0, 21.1], [-4.52, -9.09, 21.7], [-6.75, -7.68, 22.16], [-4.03, -10.3, 23.26], [-0.02, -6.46, 23.76], [-4.89, -7.87, 24.3], [-7.16, -9.26, 24.9], [-0.58, -5.48, 25.51], [-6.8, -8.48, 26.71], [-2.0, -6.88, 26.53], [-3.19, -2.13, 29.26], [-5.34, -9.91, 27.78], [-2.99, -9.46, 29.4], [-5.66, -5.51, 40.87], [-5.66, -2.9, 40.84], [-4.46, -3.77, 38.77], [-6.87, -4.64, 38.8], [-5.67, -5.51, 36.71], [-5.67, -2.89, 36.69], [-4.45, -3.75, 34.65], [-6.85, -4.65, 34.58], [-5.67, -5.46, 32.37], [-5.55, -2.93, 32.56], [-4.04, -3.82, 30.43], [-6.44, -4.47, 30.1], [-5.66, -10.75, 40.87], [-5.66, -8.13, 40.84], [-4.46, -9.01, 38.77], [-6.87, -9.88, 38.8], [-5.67, -10.75, 36.71], [-5.67, -8.13, 36.69], [-4.47, -8.99, 34.59], [-6.87, -9.87, 34.53], [-5.69, -0.34, 32.21], [-5.66, -8.05, 32.53], [-4.71, -9.3, 30.44], [-7.17, -9.99, 30.02], [-0.84, -3.77, 40.87], [-0.84, -1.15, 40.84], [-6.87, -2.02, 38.77], [-2.04, -2.89, 38.8], [-0.84, -3.77, 36.71], [-0.84, -1.15, 36.69], [-6.86, -2.03, 34.61], [-2.04, -2.89, 34.58], [-0.8, -3.8, 32.36], [-0.89, -0.96, 32.72], [-0.11, -2.14, 30.83], [-1.64, -2.5, 28.49], [-0.84, -9.01, 40.87], [-0.84, -6.39, 40.84], [-6.87, -7.26, 38.77], [-2.04, -8.13, 38.8], [-0.84, -9.01, 36.71], [-0.84, -6.39, 36.69], [-6.84, -7.27, 34.63], [-2.03, -8.13, 34.57], [-0.82, -8.98, 32.36], [-0.8, -6.47, 32.66], [-6.94, -7.1, 30.4], [-2.14, -8.01, 30.0], [-3.25, -2.02, 40.87], [-3.25, -9.88, 40.84], [-2.04, -10.75, 38.77], [-4.46, -1.15, 38.8], [-3.25, -2.02, 36.71], [-3.25, -9.88, 36.69], [-2.07, -10.74, 34.67], [-4.48, -1.12, 34.54], [-3.24, -2.02, 32.46], [-3.22, -9.8, 32.6], [-2.31, -0.52, 30.6], [-4.74, -1.24, 29.52], [-3.25, -7.26, 40.87], [-3.25, -4.64, 40.84], [-2.04, -5.51, 38.77], [-4.46, -6.39, 38.8], [-3.25, -7.26, 36.71], [-3.25, -4.64, 36.69], [-2.03, -5.51, 34.62], [-4.44, -6.37, 34.54], [-3.21, -7.28, 32.39], [-3.28, -4.69, 32.62], [-1.69, -5.34, 30.68], [-4.26, -6.34, 30.29]], "largest_force_eV_per_A": 0.043}, "notes_on_the_results": {"warnings": ["Alone, the slab of Ag₂O₃ has states deep in its gap, as a face that isn't fully reconstructed does. Its bare levels, the dipole and the work may therefore be far from a real surface's, and so may the line-up where the crystals hardly bond.", "The Fermi level has reached r²SCAN's own conduction band, whose carriers hold it back, so the barriers are less sure. The edges are read just behind the relaxed atoms.", "The joined cell has rearranged, moving an atom of O in Ag₂O₃ by 3.0 Å and an atom of Al in RuAl by 2.0 Å, and another search could end elsewhere.", "The crystals have begun to react or mix, and the values include that. These atoms have lost at least half of their shortest bonds to their own crystal, and are bonded to the other: 8 O of Ag₂O₃ (from Ag to Al) and 1 Al of RuAl (from Ru to O)."]}, "run_times": ["structure search with the learned potential PET-MAD and D3 (212 atoms): 549 s on 16 vCPUs (AMD EPYC).", "r²SCAN+rVV10 potentials and edges of a bulk crystal in our DFT code (10 atoms): 10 s on 16 vCPUs (Intel Xeon).", "HSE06 band edges of a bulk crystal in our DFT code (10 atoms): 29 s on 16 vCPUs (Intel Xeon).", "r²SCAN+rVV10 relaxation of a slab in our DFT code, 4 runs (72 to 212 atoms): 22 to 2,183 s each on 16 vCPUs (AMD EPYC, Intel Xeon).", "r²SCAN+rVV10 single point of a slab in our DFT code (212 atoms): 535 s on 60 vCPUs (Intel Xeon).", "r²SCAN+rVV10 single point of a slab in our DFT code, 2 runs (72 to 140 atoms): 64 to 277 s each on 16 vCPUs (AMD EPYC)."]}